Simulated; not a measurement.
{"formula": "La6Al2GeS14", "space_group": "P3", "property": "phonon spectrum", "method": {"name": "harmonic phonons by finite displacements in r²SCAN", "program": "The DFT code for the forces and phonopy 4.13 for the interpolation, with our own scripts for the force constants and sums", "known_error": "In our tests of r²SCAN on insulators without moments, the highest optical frequency at Γ, without any longitudinal shift, was typically 1.3% from the measured one (91 crystals) and the entropy at 298 K 1.2% (62), with nine in ten within about 6 and 4%, but one soft polar mode was 30% too low."}, "notes": ["The force constants are from frozen waves at 4 distinct wavevectors, on a superlattice that is at least 11 Å across.", "The LO–TO splitting is from Born charges and ε∞ found by perturbation theory with r²SCAN.", "The optical frequencies at Γ are without the shift of the longitudinal modes.", "The sums over the modes are given whether or not the crystal survives to each temperature, and leave out anharmonicity and thermal expansion.", "An instability between the calculated wavevectors could be missed, as could a weak one to a uniform strain.", "The Debye temperature is that of a Debye spectrum with the same mean frequency, and can lie far from the usual one, which rests on the sound waves.", "The dispersion's lines are in the reciprocal axes of the conventional cell, and run from Γ up to the wave that doubles the primitive cell. A point with * is interpolated, which is least sure for the lowest branches, and can make a real mode imaginary. At ζ = 0 the longitudinal modes have their shift for that direction.", "The remaining notes are on the crystal's structure and ground state.", "The gap in r²SCAN is typically 20 to 30% too narrow, by our tests."], "values": {"has_imaginary_modes": false, "highest_frequency_cm-1": 500, "optical_frequencies_at_gamma_cm-1": [54, 72, 72, 79, 79, 80, 84, 84, 88, 99, 102, 102, 109, 109, 120, 120, 126, 138, 142, 142, 151, 151, 160, 160, 165, 165, 165, 168, 182, 182, 186, 190, 190, 200, 210, 210, 210, 213, 213, 222, 222, 229, 232, 238, 249, 252, 252, 263, 263, 267, 273, 273, 278, 283, 298, 298, 328, 328, 353, 366, 380, 380, 420, 430, 430, 485], "highest_longitudinal_frequency_at_gamma_cm-1": 495, "frequencies_at_zone_boundary_cm-1": {"M": [42, 45, 49, 50, 67, 72, 75, 78, 84, 85, 87, 92, 94, 99, 100, 103, 109, 116, 120, 126, 133, 139, 146, 150, 153, 157, 162, 164, 166, 175, 181, 182, 184, 188, 188, 191, 199, 203, 211, 213, 214, 216, 222, 224, 228, 234, 239, 248, 250, 256, 260, 266, 274, 275, 275, 280, 293, 303, 305, 326, 341, 353, 366, 381, 391, 420, 432, 441, 485], "L": [48, 50, 62, 65, 69, 73, 73, 76, 83, 87, 89, 91, 95, 99, 102, 109, 113, 118, 123, 130, 140, 143, 144, 146, 149, 157, 161, 162, 170, 171, 174, 177, 180, 183, 190, 193, 197, 198, 208, 209, 214, 218, 220, 224, 226, 239, 248, 249, 253, 257, 258, 262, 274, 278, 280, 283, 294, 302, 304, 314, 315, 358, 368, 380, 381, 423, 429, 433, 498], "A": [50, 50, 61, 61, 71, 71, 73, 77, 80, 80, 84, 101, 101, 102, 104, 104, 107, 126, 126, 129, 136, 136, 138, 146, 146, 162, 162, 167, 171, 171, 178, 179, 179, 185, 185, 188, 195, 202, 206, 206, 218, 218, 221, 223, 223, 240, 245, 252, 252, 262, 264, 264, 271, 277, 281, 281, 298, 300, 300, 314, 314, 358, 368, 380, 380, 426, 429, 429, 500]}, "dispersion_cm-1": {"(ζ, 0, 0)": {"ζ = 0": [0, 0, 0, 54, 72, 72, 79, 79, 80, 84, 85, 88, 99, 102, 103, 109, 109, 120, 121, 126, 138, 142, 144, 151, 156, 160, 160, 165, 165, 168, 179, 182, 185, 186, 190, 193, 200, 210, 210, 212, 213, 214, 222, 226, 229, 232, 238, 249, 252, 257, 263, 267, 271, 273, 278, 283, 293, 298, 300, 328, 346, 353, 366, 380, 392, 420, 430, 442, 485], "ζ = 1/4*": [25, 27, 44, 55, 67, 71, 76, 77, 81, 84, 86, 90, 98, 101, 102, 107, 108, 120, 122, 126, 135, 142, 146, 149, 155, 159, 162, 164, 165, 171, 179, 182, 185, 187, 190, 190, 200, 207, 211, 212, 214, 215, 222, 225, 228, 233, 238, 249, 251, 257, 261, 268, 271, 273, 277, 281, 293, 301, 302, 327, 344, 353, 366, 380, 391, 420, 431, 441, 485], "ζ = 1/2": [42, 45, 49, 50, 67, 72, 75, 78, 84, 85, 87, 92, 94, 99, 100, 103, 109, 116, 120, 126, 133, 139, 146, 150, 153, 157, 162, 164, 166, 175, 181, 182, 184, 188, 188, 191, 199, 203, 211, 213, 214, 216, 222, 224, 228, 234, 239, 248, 250, 256, 260, 266, 274, 275, 275, 280, 293, 303, 305, 326, 341, 353, 366, 381, 391, 420, 432, 441, 485]}, "(ζ, ζ, 0)": {"ζ = 0": [0, 0, 0, 54, 72, 72, 79, 79, 80, 84, 85, 88, 99, 102, 103, 109, 109, 120, 121, 126, 138, 142, 144, 151, 156, 160, 160, 165, 165, 168, 179, 182, 185, 186, 190, 193, 200, 210, 210, 212, 213, 214, 222, 226, 229, 232, 238, 249, 252, 257, 263, 267, 271, 273, 278, 283, 293, 298, 300, 328, 346, 353, 366, 380, 392, 420, 430, 442, 485], "ζ = 1/3*": [44, 53, 55, 56, 59, 62, 78, 78, 83, 87, 88, 88, 98, 98, 100, 106, 111, 114, 118, 126, 134, 136, 146, 151, 151, 158, 161, 165, 166, 177, 181, 182, 184, 187, 190, 192, 200, 201, 211, 212, 215, 216, 223, 223, 228, 234, 240, 248, 249, 257, 258, 267, 271, 273, 277, 279, 297, 303, 305, 331, 335, 353, 366, 381, 391, 420, 434, 439, 485], "ζ = 1/2": [42, 45, 49, 50, 67, 72, 75, 78, 84, 85, 87, 92, 94, 99, 100, 103, 109, 116, 120, 126, 133, 139, 146, 150, 153, 157, 162, 164, 166, 175, 181, 182, 184, 188, 188, 191, 199, 203, 211, 213, 214, 216, 222, 224, 228, 234, 239, 248, 250, 256, 260, 266, 274, 275, 275, 280, 293, 303, 305, 326, 341, 353, 366, 381, 391, 420, 432, 441, 485]}, "(0, 0, ζ)": {"ζ = 0": [0, 0, 0, 56, 72, 72, 79, 79, 83, 84, 84, 89, 102, 102, 107, 109, 109, 120, 120, 127, 142, 142, 151, 151, 156, 160, 160, 165, 165, 165, 176, 182, 182, 186, 190, 190, 200, 210, 210, 212, 213, 213, 222, 222, 231, 234, 246, 252, 252, 260, 263, 263, 273, 273, 275, 279, 298, 298, 300, 328, 328, 353, 366, 380, 380, 426, 430, 430, 495], "ζ = 1/4*": [38, 38, 54, 61, 62, 64, 74, 76, 82, 84, 87, 91, 102, 102, 105, 107, 115, 123, 125, 128, 140, 140, 144, 148, 150, 160, 161, 164, 169, 171, 176, 176, 183, 184, 187, 187, 198, 206, 210, 212, 214, 217, 218, 222, 225, 237, 248, 252, 253, 260, 262, 264, 274, 275, 277, 278, 298, 298, 302, 321, 322, 356, 367, 380, 380, 426, 430, 430, 498], "ζ = 1/2": [50, 50, 61, 61, 71, 71, 73, 77, 80, 80, 84, 101, 101, 102, 104, 104, 107, 126, 126, 129, 136, 136, 138, 146, 146, 162, 162, 167, 171, 171, 178, 179, 179, 185, 185, 188, 195, 202, 206, 206, 218, 218, 221, 223, 223, 240, 245, 252, 252, 262, 264, 264, 271, 277, 281, 281, 298, 300, 300, 314, 314, 358, 368, 380, 380, 426, 429, 429, 500]}}, "density_of_states": {"bin_width_cm-1": 25, "percent_of_modes": [0, 2, 7, 10, 8, 7, 9, 10, 10, 5, 8, 5, 5, 1, 3, 3, 1, 3, 0, 1]}, "mean_frequency_cm-1": 203, "mean_frequency_by_element_cm-1": {"La": 107, "Al": 290, "Ge": 214, "S": 230}, "debye_temperature_of_the_mean_frequency_K": 389, "widest_gap_cm-1": 43, "branch_groups": [{"branches": 56, "range_cm-1": [0, 284], "kinetic_energy_percent": {"S": 59, "La": 32}}, {"branches": 3, "range_cm-1": [291, 307], "kinetic_energy_percent": {"S": 85, "Al": 10}}, {"branches": 2, "range_cm-1": [313, 346], "kinetic_energy_percent": {"S": 73, "Al": 23}}, {"branches": 1, "range_cm-1": [353, 358], "kinetic_energy_percent": {"S": 97}}, {"branches": 1, "range_cm-1": [366, 368], "kinetic_energy_percent": {"S": 98}}, {"branches": 2, "range_cm-1": [380, 392], "kinetic_energy_percent": {"S": 68, "Ge": 30}}, {"branches": 3, "range_cm-1": [420, 442], "kinetic_energy_percent": {"S": 50, "Al": 39, "Ge": 10}}, {"branches": 1, "range_cm-1": [485, 500], "kinetic_energy_percent": {"Al": 62, "S": 38}}], "zero_point_energy_meV_per_atom": 37.7, "vibrational_free_energy_meV_per_atom": {"50 K": 37, "100 K": 34, "200 K": 17, "298 K": -10, "600 K": -134, "1000 K": -357}, "vibrational_entropy_J_per_K_mol_atoms": {"50 K": 3.1, "100 K": 9.8, "200 K": 21.8, "298 K": 30.5, "600 K": 47.0, "1000 K": 59.6}, "isochoric_heat_capacity_J_per_K_mol_atoms": {"50 K": 6.0, "100 K": 13.7, "200 K": 20.5, "298 K": 22.7, "600 K": 24.3, "1000 K": 24.7}, "isochoric_specific_heat_at_298_K_J_per_g_K": 0.37, "mean_on_site_force_constant_N_per_m": {"La": 117, "Al": 159, "Ge": 270, "S": 115}, "rms_displacement_along_one_axis_at_298_K_Å": {"La": 0.092, "Al": 0.094, "Ge": 0.088, "S": 0.096}, "rms_displacement_along_one_axis_at_0_K_Å": {"La": 0.037, "Al": 0.053, "Ge": 0.041, "S": 0.053}, "rms_displacement_by_axis_at_298_K_Å": {"La": {"c": 0.101, "perpendicular to c": 0.087}, "Al": {"c": 0.1, "perpendicular to c": 0.092}, "Ge": {"c": 0.079, "perpendicular to c": 0.092}, "S": {"c": 0.1, "perpendicular to c": 0.094}}}, "structure": {"cell": {"a": 10.289, "c": 5.936}, "sites": [["La", "3d", 0.102, 0.2993, 0], ["La", "3d", 0.4598, 0.4321, 0.5129], ["Al", "1a", 0, 0, 0.586], ["Al", "1b", "1/3", "2/3", 0.7409], ["Ge", "1c", "2/3", "1/3", 0.0893], ["S", "1a", 0, 0, 0.2146], ["S", "1c", "2/3", "1/3", 0.7216], ["S", "3d", 0.1026, 0.5805, 0.9676], ["S", "3d", 0.1825, 0.4351, 0.512], ["S", "3d", 0.231, 0.1462, 0.7311], ["S", "3d", 0.4407, 0.1857, 0.2361]], "relaxed_in": "r²SCAN", "starting_structure": "a guess, made by putting other elements into another crystal's structure, and relaxing or resizing it with learned potentials"}, "ground_state": {"method": "r²SCAN", "program": "dft", "energy_above_hull_meV_per_atom": 1, "magnetic_order": "none"}, "notes_on_the_results": {"notes": ["The zone's boundary is listed only where a wave doubles the cell. The softest mode there has 76% of its kinetic energy on La and 20% on S, and moves the atoms mostly perpendicular to c. La moves furthest."]}, "run_times": {"this_property": ["r²SCAN single point (23 atoms, 48 k-points): 36 s on 4 vCPUs (Intel Xeon).", "r²SCAN single point, 207 runs: from 13 s (23 atoms, 48 k-points) to 1.7 min (46 atoms, 24 k-points) on 16 vCPUs, summing to 2.7 h.", "r²SCAN DFPT permittivity and Born charges with their ground state (23 atoms, 36 k-points, further k-points of its own for the field's response): 33 s on 16 vCPUs (AMD EPYC).", "phonopy, phonon spectrum and thermal properties from given force constants (23 atoms): 8 s on 4 vCPUs (AMD EPYC).", "phonopy, phonon density of states from given force constants (23 atoms): 3 s on 4 vCPUs (AMD EPYC).", "phonopy, phonon dispersion from given force constants (23 atoms): 1 s on 4 vCPUs (AMD EPYC).", "Together these used 44 vCPU-hours."]}}